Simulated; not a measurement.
{"series": "Core-level shifts of the host's atoms around a guest on a site of Zn next to a vacancy of S in zinc-blende ZnS", "what_changes": "the guest and the charge, and with them at times the shape or the kind of site", "about": "These values are gathered from the members' own records, and the series may have further members that aren't given here. A pair of members is compared in the methods that have both. The methods disagree on it if two put it in opposite orders, each by more than any stated margin, and it's otherwise too close to tell if one is within that margin. Signs are counted likewise. A percentage is null where the mean size is within the margin. Agreement between methods doesn't show that they're right.", "quantities": [{"quantity": "the S 2p shift of any S that is bonded to H, or else of the defect's own S, or else of the one whose bonds it changes most, or if our count of bonds finds none, of the one within 5.5 Å that has the largest initial-state shift, against its own site in the perfect crystal (or, if it's on none, the mean of the sites), in eV", "methods_and_checks": ["Each is a ΔSCF shift in VASP, with a whole core hole, on r²SCAN's structure in a cell of 216 sites, and is positive for a higher binding energy. A small v is a vacancy. This method missed its lab check: r²SCAN's shifts of hosts' atoms were a mean 56% off those measured for the same bonds at surfaces, at interfaces and in films, mostly too large at charged defects and too small at neutral ones, and its shifts of guests were 89% off. That of Si–H in silicon had the wrong sign, and no metal's line was checked. In our tests on a few gas molecules, the frozen core of this PAW file for S made S 2p shifts about 6% larger than all-electron ΔSCF's in PySCF."], "members": [{"member": "Ag_Zn–v_S(+1)", "note": "The S is on or near a site of its own, 2.4 Å from the nearest part of the defect, and has 3 Zn at 2.28 to 2.31 Å and 1 Ag at 2.42 Å. Another S's initial-state shift in r²SCAN is the other way, +0.62 eV against this one's -0.04.", "r²SCAN": -0.05, "HSE06": -0.06, "PBEsol": -0.02}, {"member": "Ag_Zn–v_S(-1)", "note": "The S is on or near a site of its own, 2.2 Å from the nearest part of the defect, and has 3 Zn at 2.29 to 2.31 Å and 1 Ag at 2.75 Å.", "r²SCAN": -0.87, "HSE06": -0.89, "PBEsol": -0.81}, {"member": "Al_Zn–v_S(-1)", "note": "The S is on or near a site of its own, 2.3 Å from the nearest part of the defect, and has 1 Al at 2.32 Å and 3 Zn at 2.33 to 2.38 Å.", "r²SCAN": -0.23, "HSE06": -0.25, "PBEsol": -0.24}, {"member": "Na_Zn–v_S(+1)", "note": "The S is on or near a site of its own, 2.6 Å from the nearest part of the defect, and has 3 Zn at 2.28 to 2.30 Å and 1 Na at 2.63 Å. Another S's initial-state shift in r²SCAN is the other way, +0.66 eV against this one's -0.40.", "r²SCAN": -0.29, "HSE06": -0.3, "PBEsol": -0.27}, {"member": "Na_Zn–v_S(-1)", "note": "The S is on or near a site of its own, 2.6 Å from the nearest part of the defect, and has 3 Zn at 2.28 Å and 1 Na at 2.63 Å.", "r²SCAN": -0.96, "HSE06": -0.98, "PBEsol": -0.93}], "agreement": {"margin": 0.1, "all methods": {"on_each_member's_sign": {"agree": 4, "disagree": 0, "too_close_to_tell": 1}, "on_each_pair's_order": {"agree": 8, "disagree": 0, "too_close_to_tell": 2}}, "HSE06 against r²SCAN": {"on_each_member's_sign": {"agree": 4, "disagree": 0, "too_close_to_tell": 1}, "on_each_pair's_order": {"agree": 8, "disagree": 0, "too_close_to_tell": 2}, "mean_difference": -0.016, "mean_absolute_difference_as_percent_of_the_mean_size": 3.3, "mean_absolute_difference_in_changes_between_members_as_percent_of_their_mean_size": 1.2}, "PBEsol against r²SCAN": {"on_each_member's_sign": {"agree": 4, "disagree": 0, "too_close_to_tell": 1}, "on_each_pair's_order": {"agree": 8, "disagree": 0, "too_close_to_tell": 2}, "mean_difference": 0.026, "mean_absolute_difference_as_percent_of_the_mean_size": 6.2, "mean_absolute_difference_in_changes_between_members_as_percent_of_their_mean_size": 6.1}}}, {"quantity": "the Zn 2p shift of the defect's own Zn, or else of the one whose bonds it changes most, or if our count of bonds finds none, of the one within 5.5 Å that has the largest initial-state shift, against its own site in the perfect crystal (or, if it's on none, the mean of the sites), in eV", "methods_and_checks": ["Each is a ΔSCF shift in VASP, with a whole core hole, on r²SCAN's structure in a cell of 216 sites, and is positive for a higher binding energy. A small v is a vacancy. This method missed its lab check: r²SCAN's shifts of hosts' atoms were a mean 56% off those measured for the same bonds at surfaces, at interfaces and in films, mostly too large at charged defects and too small at neutral ones, and its shifts of guests were 89% off. That of Si–H in silicon had the wrong sign, and no metal's line was checked."], "members": [{"member": "Ag_Zn–v_S(+1)", "note": "The Zn is on or near a site of its own, 2.9 Å from the nearest part of the defect, and has 3 S at 2.24 to 2.26 Å.", "r²SCAN": 1.07, "HSE06": 1.12, "PBEsol": 1.0}, {"member": "Ag_Zn–v_S(-1)", "note": "The Zn is on or near a site of its own, 2.0 Å from the nearest part of the defect, and has 3 S at 2.40 Å and 1 Ag at 2.66 Å.", "r²SCAN": -0.34, "HSE06": -0.3, "PBEsol": -0.36}, {"member": "Al_Zn–v_S(-1)", "note": "The Zn is on or near a site of its own, 1.7 Å from the nearest part of the defect, and has 3 S at 2.44 to 2.95 Å and 1 Al at 2.49 Å.", "r²SCAN": -0.72, "HSE06": -0.71, "PBEsol": -0.71}, {"member": "Na_Zn–v_S(+1)", "note": "The Zn is on or near a site of its own, 3.0 Å from the nearest part of the defect, and has 3 S at 2.24 to 2.25 Å.", "r²SCAN": 1.13, "HSE06": 1.17, "PBEsol": 1.05}, {"member": "Na_Zn–v_S(-1)", "note": "The Zn is on or near a site of its own, 1.9 Å from the nearest part of the defect, and has 3 S at 2.36 to 2.45 Å, 2 Zn at 3.00 Å and 1 Na at 3.15 Å.", "r²SCAN": -0.25, "HSE06": -0.22, "PBEsol": -0.27}], "agreement": {"margin": 0.1, "all methods": {"on_each_member's_sign": {"agree": 5, "disagree": 0}, "on_each_pair's_order": {"agree": 8, "disagree": 0, "too_close_to_tell": 2}}, "HSE06 against r²SCAN": {"on_each_member's_sign": {"agree": 5, "disagree": 0}, "on_each_pair's_order": {"agree": 8, "disagree": 0, "too_close_to_tell": 2}, "mean_difference": 0.034, "mean_absolute_difference_as_percent_of_the_mean_size": 4.8, "mean_absolute_difference_in_changes_between_members_as_percent_of_their_mean_size": 1.8}, "PBEsol against r²SCAN": {"on_each_member's_sign": {"agree": 5, "disagree": 0}, "on_each_pair's_order": {"agree": 8, "disagree": 0, "too_close_to_tell": 2}, "mean_difference": -0.036, "mean_absolute_difference_as_percent_of_the_mean_size": 5.7, "mean_absolute_difference_in_changes_between_members_as_percent_of_their_mean_size": 4.5}}}]}